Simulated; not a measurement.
{"material": "amorphous Al₄₉Si₄₁Sc₁₀ oxide", "family": "silicate, aluminate and oxynitride glasses", "design": {"Al": 49, "Mg": 0, "Sr": 0, "La": 0, "Y": 0, "Sc": 10, "Ta": 0, "Ti": 0, "nitrogen": 0}, "nominal_atomic_percent": {"Al": 18.11, "Si": 15.16, "Sc": 3.7, "O": 63.03}, "method": "One small cell of this glass, which a learned potential quenched from the melt. r²SCAN in the DFT code relaxed the atoms without spin, in a cell whose volume the potential had set, and HSE06 was run on the result. A gap lies between a cell's highest filled and lowest empty levels at Γ, so tail and defect states count. The formation energy is from the elements' crystals and O₂ and N₂ molecules, with no correction. The quench is many orders of magnitude faster than any real melt's, and the glass has no hydrogen or pores, so a deposited film may be denser or lighter. This composition may crystallise or unmix when it is really melted.", "check_against_measurements": "None of these values has been checked against measurements.", "atoms_in_the_cell": {"Al": 15, "O": 51, "Sc": 3, "Si": 12}, "shows_crystalline_order": false, "formation_energy_ev_per_atom": -3.039, "r2scan_gap_ev": 3.926, "hse06_gap_ev": 5.397, "relaxation": {"converged": true, "steps": 8, "energy_change_ev": -0.163, "largest_force_left_ev_per_angstrom": 0.013}, "structure_from_the_learned_potential": {"cubic_cell_side_angstrom": 10.169, "positions_angstrom": {"Al": [[5.89, 6.689, 5.637], [0.046, 3.869, 8.425], [5.181, 8.808, 8.92], [4.421, 6.423, 2.135], [2.788, 2.299, 5.122], [6.178, 1.536, 1.496], [8.305, 0.959, 8.979], [4.752, 0.373, 6.19], [2.511, 9.508, 6.976], [6.883, 7.169, 2.764], [5.181, 9.55, 3.391], [9.941, 3.818, 5.272], [8.269, 2.76, 7.051], [0.372, 6.92, 9.135], [9.362, 1.361, 1.213]], "O": [[7.203, 6.687, 4.417], [1.436, 9.81, 8.254], [3.808, 3.306, 6.432], [1.964, 8.135, 6.062], [8.3, 4.652, 1.555], [4.372, 9.082, 0.229], [7.483, 6.419, 9.237], [8.567, 9.242, 4.708], [9.921, 5.545, 4.628], [4.275, 9.593, 7.6], [5.424, 5.231, 6.486], [6.172, 5.914, 1.724], [3.661, 9.962, 2.661], [4.153, 4.99, 3.048], [3.827, 4.848, 8.608], [2.085, 0.235, 0.58], [6.043, 3.266, 2.182], [5.679, 9.583, 5.093], [1.681, 3.568, 8.01], [6.269, 4.03, 9.976], [6.712, 3.52, 7.361], [8.03, 8.29, 2.2], [10.158, 7.8, 3.513], [7.116, 7.364, 6.79], [9.374, 7.546, 7.854], [6.437, 0.603, 2.965], [7.932, 0.934, 7.235], [7.005, 9.034, 8.83], [3.854, 2.466, 3.749], [1.274, 3.047, 5.032], [10.15, 2.931, 1.196], [4.309, 7.265, 5.286], [3.006, 0.685, 5.858], [3.47, 6.315, 0.725], [5.26, 7.859, 2.815], [9.422, 4.297, 6.912], [9.592, 0.274, 2.555], [9.767, 0.404, 9.908], [0.523, 8.214, 0.1], [9.062, 2.598, 8.694], [5.946, 3.812, 4.592], [2.176, 6.561, 3.921], [8.588, 2.589, 5.245], [4.78, 7.091, 8.694], [7.65, 1.393, 0.51], [5.691, 1.808, 6.0], [0.547, 5.473, 2.089], [10.128, 5.137, 9.743], [2.471, 5.533, 6.301], [2.03, 6.694, 8.674], [4.612, 1.389, 0.776]], "Sc": [[6.074, 5.238, 8.461], [8.855, 7.315, 5.531], [7.433, 0.813, 5.108]], "Si": [[3.654, 0.104, 1.07], [0.988, 9.682, 9.782], [0.658, 6.297, 3.464], [5.559, 3.519, 6.158], [4.881, 3.629, 3.395], [7.766, 7.668, 8.291], [3.445, 6.336, 9.309], [9.104, 9.037, 3.136], [9.851, 4.5, 1.121], [2.769, 6.887, 5.431], [2.877, 4.367, 7.334], [6.746, 4.473, 1.226]]}}, "structure_relaxed_by_dft": {"cubic_cell_side_angstrom": 10.169, "positions_angstrom": {"Al": [[5.883, 6.64, 5.614], [0.023, 3.942, 8.405], [5.136, 8.757, 8.92], [4.42, 6.443, 2.114], [2.772, 2.296, 5.089], [6.208, 1.563, 1.517], [8.36, 1.058, 9.021], [4.741, 0.351, 6.187], [2.505, 9.514, 6.973], [6.896, 7.175, 2.69], [5.192, 9.562, 3.387], [9.919, 3.792, 5.267], [8.25, 2.761, 7.06], [0.38, 6.986, 9.18], [9.424, 1.372, 1.251]], "O": [[7.187, 6.648, 4.351], [1.456, 9.794, 8.271], [3.803, 3.289, 6.439], [1.981, 8.139, 6.054], [8.314, 4.69, 1.581], [4.295, 9.065, 0.205], [7.455, 6.294, 9.131], [8.532, 9.23, 4.673], [9.907, 5.525, 4.61], [4.267, 9.542, 7.571], [5.4, 5.213, 6.503], [6.169, 5.937, 1.626], [3.683, 9.974, 2.656], [4.243, 5.064, 3.125], [3.779, 4.81, 8.649], [2.102, 0.307, 0.601], [6.056, 3.301, 2.201], [5.691, 9.589, 5.081], [1.637, 3.597, 7.96], [6.326, 3.931, 9.984], [6.679, 3.489, 7.381], [8.052, 8.304, 2.15], [10.115, 7.773, 3.548], [7.153, 7.354, 6.71], [9.354, 7.559, 7.922], [6.46, 0.634, 2.999], [7.935, 0.952, 7.306], [6.933, 8.9, 8.83], [3.863, 2.515, 3.746], [1.252, 3.035, 5.003], [0.005, 2.96, 1.244], [4.325, 7.27, 5.263], [3.006, 0.688, 5.842], [3.419, 6.289, 0.744], [5.285, 7.881, 2.766], [9.378, 4.303, 6.887], [9.637, 0.27, 2.576], [9.82, 0.471, 9.915], [0.557, 8.27, 0.15], [9.046, 2.682, 8.715], [5.986, 3.797, 4.629], [2.168, 6.553, 3.933], [8.573, 2.549, 5.259], [4.758, 7.033, 8.722], [7.709, 1.413, 0.568], [5.684, 1.783, 5.986], [0.565, 5.506, 2.08], [10.124, 5.178, 9.758], [2.509, 5.544, 6.306], [2.009, 6.704, 8.681], [4.674, 1.357, 0.771]], "Sc": [[5.998, 5.151, 8.495], [8.807, 7.306, 5.452], [7.385, 0.816, 5.083]], "Si": [[3.667, 0.115, 1.071], [1.031, 9.729, 9.807], [0.654, 6.291, 3.478], [5.544, 3.498, 6.175], [4.916, 3.665, 3.43], [7.731, 7.594, 8.258], [3.412, 6.31, 9.326], [9.105, 9.037, 3.119], [9.862, 4.524, 1.128], [2.786, 6.892, 5.431], [2.879, 4.361, 7.334], [6.76, 4.478, 1.21]]}}, "run_times": ["a learned potential's quench at 7 K/ps in LAMMPS, 4 melts to a run, 4 runs (403 atoms): 3,317 to 4,149 s each on 4 vCPUs (AMD EPYC, Intel Xeon).", "a learned potential's quench of 6 small cells in LAMMPS (81 atoms): 198 s on 4 vCPUs (Intel Xeon).", "r²SCAN relaxation, 6 runs (81 to 84 atoms): 27 to 55 s each on 16 vCPUs (AMD EPYC, Intel Xeon).", "r²SCAN single point, 6 runs (81 to 84 atoms): 6 to 19 s each on 16 vCPUs (AMD EPYC, Intel Xeon).", "HSE06 single point, 6 runs (81 to 84 atoms): 14 to 33 s each on 16 vCPUs (AMD EPYC, Intel Xeon)."]}